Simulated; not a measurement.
{"material": "R-3 La₄Ti₃O₁₂(01-12) on C2/m Ga₂O₃(100)", "family": "junctions of semiconductors and insulators", "design": {"substrate": "Ga2O3", "film": "La4Ti3O12", "fit": 1}, "method": "One abrupt interface between two stoichiometric slabs in vacuum, at 0 K, with the film strained to the substrate. Indices are on the axes of each space group's standard setting. Each crystal was relaxed beforehand in r²SCAN+rVV10 in VASP. The learned potential PET-MAD ranked its faces and endings, and with D3 chose the arrangement, and but for magnetic metals and some other magnets set the film's thinning and inner displacements and each slab's far face, which DFT holds as they are. r²SCAN+rVV10 in our DFT code (PAW, 480 eV, dipole correction) relaxed up to 6 Å on each side of the interface, and the same atoms of each slab alone, for up to three pairs of endings. The values are those of the pair with the highest work of separation less the cost of its two cuts, which is the potential's less what the bare slabs gain in DFT. Band edges are those of the unstrained bulk crystals in HSE06, plus any spin–orbit shift from r²SCAN in VASP, lined up by the atoms' potentials in each slab's middle, and followed to the interface along any field there.", "check_against_measurements": {"summary": "The valence offsets were compared with published measurements on 103 pairs, whatever face was measured, and the conduction offsets on 40, many of them derived from measured gaps. They were 0.91 and 0.93 eV off (root mean square). Half of the valence offsets were within 0.38 eV, but 19 missed by over 1 eV, and the worst by 3.9 eV. Sorted afterwards, those with a face that is said to be made neutral by a partly filled plane, or with a warning of a field, did no better than predicting no change, and those with a gap of over 6 eV were about 1.2 eV off. The work and the dipole are unchecked. About a fifth of the library was added after this comparison: most of its magnets, ordered alloys and semimetals, every crystal of over 24 atoms, and those with Pr, Nd or a noble gas.", "properties": {"valence offset": {"bar": "missed, with a mean error in a change of 0.92 eV, against a bar of 0.35 and 1.76 for predicting no change", "least_change_taken_as_resolved": "0.95 eV"}, "conduction offset": {"bar": "missed, with a mean error in a change of 0.70 eV, against a bar of 0.35 and 1.42 for predicting no change", "least_change_taken_as_resolved": "0.95 eV"}}}, "known_limit": "Our DFT code often warns that a k-mesh, which is shifted off Γ, lacks the crystal's symmetry. For 107 bulk crystals with that warning, the HSE06 gaps were within 0.1 eV of VASP's. Its effect on the slabs is untested.", "warnings": ["Nothing tests how far the two crystals would react in time, or whether this interface could be grown. Other faces, endings or oxygen contents can give very different values."], "substrate": {"formula": "Ga2O3", "space_group": "C2/m", "lattice_lengths_A": [12.235, 3.04, 5.807], "face": "(100)", "cells_in_the_ending": 1, "outer_planes_before_relaxing": "GaO₂, Ga at 1.0 Å, O₂ at 2.1 Å", "on_the_relaxed_bare_face": "each element's outermost atom lies at a depth of 0.0 Å for O and 0.3 Å for Ga", "hse06_gap_eV": 4.17, "r2scan_rvv10_gap_without_spin_orbit_coupling_eV": 2.97, "spin_orbit_coupling_included": true, "bare_ionisation_energy_eV": 8.14, "bare_electron_affinity_eV": 3.97}, "film": {"formula": "La4Ti3O12", "space_group": "R-3", "lattice_lengths_A": [5.55, 5.55, 26.082], "face": "(01-12)", "cells_in_the_ending": 1, "outer_planes_before_relaxing": "LaO, LaO at 0.6 Å, O₂ at 0.9 Å, TiO at 1.3 Å", "on_the_relaxed_bare_face": "each element's outermost atom lies at a depth of 0.0 Å for O, 0.1 Å for La and 1.1 Å for Ti", "note": "The lattice lengths are the unstrained crystal's, and the bare levels the strained film's.", "hse06_gap_eV": 4.5, "r2scan_rvv10_gap_without_spin_orbit_coupling_eV": 3.38, "spin_orbit_coupling_included": true, "bare_ionisation_energy_eV": 5.46, "bare_electron_affinity_eV": 0.97}, "fit": "1 cell of La₄Ti₃O₁₂(01-12) on 3 of Ga₂O₃(100), with [2-1-10] along [001], in 53.0 Å² and 196 atoms; the film is strained by +4.6% and −1.6% in the plane and −1.2% along its normal", "values": {"valence_offset_eV": 0.54, "conduction_offset_eV": 0.87, "work_of_separation_J_per_m2": 0.99, "shortest_distance_across_A": 2.02, "interface_dipole_eV": -2.13, "alignment": "staggered (type II), with the lower conduction edge in Ga₂O₃ and the higher valence edge in La₄Ti₃O₁₂"}, "standard_errors": {}, "definitions": {"valence_offset_eV": "The film's valence edge less the substrate's.", "conduction_offset_eV": "The film's conduction edge less the substrate's.", "work_of_separation_J_per_m2": "The energy to part the interface into two relaxed slabs, with the film still strained.", "shortest_distance_across_A": "The shortest distance between an atom of the substrate and one of the film.", "interface_dipole_eV": "How far joining raises the film's levels against the substrate's, from where a common vacuum level puts them."}, "search": ["the learned potential PET-MAD, with D3's dispersion, relaxed 32 placings, and has a work of separation of 1.03 J/m² for this one", "Ga₂O₃ ends, before relaxing and in one cell of its face, in GaO₂, Ga at 1.0 Å, O₂ at 2.1 Å", "La₄Ti₃O₁₂ ends, before relaxing and in one cell of its face, in LaO, LaO at 0.6 Å, O₂ at 0.9 Å, TiO at 1.3 Å"], "other_endings": [], "bonding": "shortest distance across 2.02 Å (O–Ga, the film's atom first); contacts within 1.17 times their covalent radii and 0.7 Å of both atoms' shortest: O–Ga 3.8 per nm² at 2.02–2.03 Å, La–O 5.7 per nm² at 2.45–3.01 Å", "structure": {"cell_A": [[0.0, 5.807, 0.0], [-9.119, 0.0, 0.0], [0.0, 0.0, 53.76]], "symbols": "O O Ga Ga O O Ga Ga O O O O Ga Ga O O Ga Ga O O O O Ga Ga O O Ga Ga O O O O Ga Ga O O Ga Ga O O O O Ga Ga O O Ga Ga O O O O Ga Ga O O Ga Ga O O O O Ga Ga O O Ga Ga O O O O Ga Ga O O Ga Ga O O O O Ga Ga O O Ga Ga O O O O Ga Ga O O Ga Ga O O O O Ga Ga O O Ga Ga O O O O Ga Ga O O Ga Ga O O La O O La O O Ti O O Ti O O Ti O O La O O La La O O La O O Ti O O Ti O O Ti O O La O O La La O O La O O Ti O O Ti O O Ti O O La O O La La O O La O O Ti O O Ti O O Ti O O La O O La", "substrate_atoms": 120, "positions_from_the_learned_potential_A": [[-4.56, 1.22, 6.51], [-4.56, 4.52, 6.53], [-6.08, 5.78, 6.79], [-4.56, 2.87, 7.39], [-6.08, 2.85, 8.45], [-6.08, 5.8, 8.68], [-4.56, 5.77, 9.69], [-3.04, 2.96, 10.4], [-4.56, 4.15, 10.53], [-4.56, 1.57, 10.6], [-6.08, 2.75, 12.42], [-3.04, 0.14, 12.51], [-4.56, 1.35, 12.59], [-6.08, 4.34, 13.4], [-4.56, 4.3, 14.43], [-4.56, 1.48, 14.52], [-6.08, 1.44, 15.56], [-4.56, 4.43, 16.36], [-6.08, 5.64, 16.44], [-6.08, 3.03, 16.53], [-4.56, 4.21, 18.36], [-4.56, 1.6, 18.45], [-6.08, 2.81, 18.53], [-4.56, 5.8, 19.34], [-6.08, 5.76, 20.38], [-6.08, 2.94, 20.46], [-4.56, 2.9, 21.5], [-3.04, 0.08, 22.31], [-4.56, 1.29, 22.39], [-4.56, 4.49, 22.47], [-6.09, 5.66, 24.32], [-3.03, 3.07, 24.35], [-4.55, 4.26, 24.43], [-6.12, 1.45, 25.27], [-4.56, 1.45, 26.24], [-4.5, 4.4, 26.36], [-6.05, 4.35, 27.3], [-4.55, 1.47, 28.13], [-6.04, 2.77, 28.36], [-5.98, 0.08, 28.38], [-1.52, 1.22, 6.51], [-1.52, 4.52, 6.53], [-3.04, 5.78, 6.79], [-1.52, 2.87, 7.39], [-3.04, 2.85, 8.45], [-3.04, 5.8, 8.68], [-1.52, 5.77, 9.69], [-0.0, 2.96, 10.4], [-1.52, 4.15, 10.53], [-1.52, 1.57, 10.6], [-3.04, 2.75, 12.42], [-0.0, 0.14, 12.51], [-1.52, 1.35, 12.59], [-3.04, 4.34, 13.4], [-1.52, 4.3, 14.43], [-1.52, 1.48, 14.52], [-3.04, 1.44, 15.56], [-1.52, 4.43, 16.36], [-3.04, 5.64, 16.44], [-3.04, 3.03, 16.53], [-1.52, 4.21, 18.36], [-1.52, 1.6, 18.45], [-3.04, 2.81, 18.53], [-1.52, 5.8, 19.34], [-3.04, 5.76, 20.38], [-3.04, 2.94, 20.46], [-1.52, 2.9, 21.5], [-0.0, 0.08, 22.31], [-1.52, 1.29, 22.39], [-1.52, 4.49, 22.47], [-3.03, 5.66, 24.3], [-9.11, 3.06, 24.41], [-1.51, 4.27, 24.47], [-3.05, 1.46, 25.18], [-1.53, 1.44, 26.24], [-1.53, 4.37, 26.44], [-3.04, 4.45, 27.49], [-1.59, 1.58, 28.1], [-3.1, 2.82, 28.39], [-3.03, 0.28, 28.37], [-7.6, 1.22, 6.51], [-7.6, 4.52, 6.53], [-0.0, 5.78, 6.79], [-7.6, 2.87, 7.39], [-0.0, 2.85, 8.45], [-0.0, 5.8, 8.68], [-7.6, 5.77, 9.69], [-6.08, 2.96, 10.4], [-7.6, 4.15, 10.53], [-7.6, 1.57, 10.6], [-9.12, 2.75, 12.42], [-6.08, 0.14, 12.51], [-7.6, 1.35, 12.59], [-9.12, 4.34, 13.4], [-7.6, 4.3, 14.43], [-7.6, 1.48, 14.52], [0.0, 1.44, 15.56], [-7.6, 4.43, 16.36], [-9.12, 5.64, 16.44], [0.0, 3.03, 16.53], [-7.6, 4.21, 18.36], [-7.6, 1.6, 18.45], [-9.12, 2.81, 18.53], [-7.6, 5.8, 19.34], [0.0, 5.76, 20.38], [0.0, 2.94, 20.46], [-7.6, 2.9, 21.5], [-6.08, 0.08, 22.31], [-7.6, 1.29, 22.39], [-7.6, 4.49, 22.47], [-9.11, 5.67, 24.32], [-6.1, 3.08, 24.44], [-7.62, 4.28, 24.46], [-9.08, 1.45, 25.29], [-7.59, 1.39, 26.39], [-7.64, 4.37, 26.43], [-0.03, 4.32, 27.5], [-7.57, 1.34, 28.38], [-0.03, 2.68, 28.4], [-0.07, 0.12, 28.49], [-1.57, 0.53, 47.04], [-1.12, 3.91, 47.25], [-5.95, 2.48, 46.73], [-7.79, 4.05, 46.59], [-8.43, 0.56, 46.69], [-5.75, 5.32, 46.47], [-4.97, 1.14, 46.18], [-3.25, 2.12, 46.36], [-3.15, 5.13, 45.69], [-2.04, 3.58, 45.63], [-1.01, 1.85, 45.19], [-0.63, 4.85, 44.89], [-8.42, 0.95, 44.83], [-7.58, 2.57, 44.67], [-4.97, 1.36, 44.36], [-5.22, 3.87, 44.42], [-7.25, 5.39, 44.17], [-2.56, 3.34, 43.69], [-2.65, 0.87, 43.59], [-8.98, 3.75, 42.94], [-8.98, 1.17, 42.89], [-4.29, 5.03, 42.53], [-6.3, 0.87, 42.28], [-6.6, 3.34, 42.2], [-4.08, 2.11, 41.91], [-3.15, 3.74, 41.74], [-1.77, 5.4, 41.71], [-1.58, 2.46, 41.16], [-0.4, 0.85, 41.07], [-8.34, 5.05, 40.98], [-8.15, 2.11, 40.43], [-6.76, 3.76, 40.4], [-5.83, 5.39, 40.23], [-3.32, 4.16, 39.93], [-3.62, 0.82, 39.86], [-5.64, 2.49, 39.6], [-0.84, 0.48, 39.2], [-0.96, 3.78, 39.17], [-7.32, 0.82, 38.51], [-7.44, 4.12, 38.48], [-2.64, 2.11, 38.08], [-4.66, 3.77, 37.82], [-4.97, 0.44, 37.75], [-2.45, 5.01, 37.46], [-1.52, 0.83, 37.28], [-0.13, 2.49, 37.25], [-9.06, 5.36, 36.71], [-7.88, 3.75, 36.61], [-6.7, 2.15, 36.52], [-6.51, 5.01, 35.98], [-5.13, 0.86, 35.94], [-4.2, 2.49, 35.77], [-1.69, 1.24, 35.5], [-1.96, 3.66, 35.38], [-4.0, 5.39, 35.14], [-8.43, 3.43, 34.84], [-8.45, 0.86, 34.73], [-5.58, 3.72, 34.08], [-5.76, 1.26, 33.98], [-1.03, 5.0, 33.58], [-3.05, 0.65, 33.18], [-3.32, 3.19, 33.29], [-0.71, 2.04, 33.06], [-8.99, 3.62, 32.85], [-7.74, 5.76, 32.65], [-7.24, 2.89, 32.58], [-6.31, 1.04, 32.08], [-5.22, 5.37, 31.92], [-5.03, 2.51, 31.32], [-3.29, 3.35, 31.45], [-2.56, 4.98, 31.24], [-9.0, 4.0, 31.06], [-0.48, 0.5, 31.04], [-2.33, 1.93, 31.0], [-7.35, 1.28, 30.35], [-6.73, 3.93, 30.52]], "relaxed_positions_A": [[-4.56, 1.22, 6.51], [-4.56, 4.52, 6.53], [-6.08, 5.78, 6.79], [-4.56, 2.87, 7.39], [-6.08, 2.85, 8.45], [-6.08, 5.8, 8.68], [-4.56, 5.77, 9.69], [-3.04, 2.96, 10.4], [-4.56, 4.15, 10.53], [-4.56, 1.57, 10.6], [-6.08, 2.75, 12.42], [-3.04, 0.14, 12.51], [-4.56, 1.35, 12.59], [-6.08, 4.34, 13.4], [-4.56, 4.3, 14.43], [-4.56, 1.48, 14.52], [-6.08, 1.44, 15.56], [-4.56, 4.43, 16.36], [-6.08, 5.64, 16.44], [-6.08, 3.03, 16.53], [-4.56, 4.21, 18.36], [-4.56, 1.6, 18.45], [-6.08, 2.81, 18.53], [-4.56, 5.8, 19.34], [-6.08, 5.76, 20.38], [-6.08, 2.94, 20.46], [-4.56, 2.9, 21.5], [-3.04, 0.08, 22.31], [-4.56, 1.29, 22.39], [-4.56, 4.49, 22.47], [-6.09, 5.65, 24.29], [-3.01, 3.05, 24.34], [-4.54, 4.24, 24.42], [-6.12, 1.44, 25.24], [-4.57, 1.45, 26.21], [-4.49, 4.41, 26.31], [-6.04, 4.32, 27.23], [-4.57, 1.46, 28.1], [-6.06, 2.73, 28.27], [-5.97, 0.03, 28.31], [-1.52, 1.22, 6.51], [-1.52, 4.52, 6.53], [-3.04, 5.78, 6.79], [-1.52, 2.87, 7.39], [-3.04, 2.85, 8.45], [-3.04, 5.8, 8.68], [-1.52, 5.77, 9.69], [-0.0, 2.96, 10.4], [-1.52, 4.15, 10.53], [-1.52, 1.57, 10.6], [-3.04, 2.75, 12.42], [0.0, 0.14, 12.51], [-1.52, 1.35, 12.59], [-3.04, 4.34, 13.4], [-1.52, 4.3, 14.43], [-1.52, 1.48, 14.52], [-3.04, 1.44, 15.56], [-1.52, 4.43, 16.36], [-3.04, 5.64, 16.44], [-3.04, 3.03, 16.53], [-1.52, 4.21, 18.36], [-1.52, 1.6, 18.45], [-3.04, 2.81, 18.53], [-1.52, 5.8, 19.34], [-3.04, 5.76, 20.38], [-3.04, 2.94, 20.46], [-1.52, 2.9, 21.5], [0.0, 0.08, 22.31], [-1.52, 1.29, 22.39], [-1.52, 4.49, 22.47], [-3.02, 5.67, 24.29], [-9.13, 3.03, 24.41], [-1.51, 4.26, 24.49], [-3.01, 1.46, 25.25], [-1.55, 1.45, 26.38], [-1.52, 4.39, 26.44], [-3.04, 4.5, 27.46], [-1.67, 1.67, 28.38], [-3.21, 2.91, 28.4], [-3.08, 0.31, 28.35], [-7.6, 1.22, 6.51], [-7.6, 4.52, 6.53], [-0.0, 5.78, 6.79], [-7.6, 2.87, 7.39], [-0.0, 2.85, 8.45], [-0.0, 5.8, 8.68], [-7.6, 5.77, 9.69], [-6.08, 2.96, 10.4], [-7.6, 4.15, 10.53], [-7.6, 1.57, 10.6], [-9.12, 2.75, 12.42], [-6.08, 0.14, 12.51], [-7.6, 1.35, 12.59], [-9.12, 4.34, 13.4], [-7.6, 4.3, 14.43], [-7.6, 1.48, 14.52], [0.0, 1.44, 15.56], [-7.6, 4.43, 16.36], [-9.12, 5.64, 16.44], [0.0, 3.03, 16.53], [-7.6, 4.21, 18.36], [-7.6, 1.6, 18.45], [-9.12, 2.81, 18.53], [-7.6, 5.8, 19.34], [0.0, 5.76, 20.38], [0.0, 2.94, 20.46], [-7.6, 2.9, 21.5], [-6.08, 0.08, 22.31], [-7.6, 1.29, 22.39], [-7.6, 4.49, 22.47], [-9.13, 5.67, 24.32], [-6.1, 3.06, 24.39], [-7.63, 4.26, 24.45], [-9.14, 1.44, 25.37], [-7.59, 1.35, 26.35], [-7.64, 4.34, 26.38], [-0.0, 4.28, 27.49], [-7.56, 1.28, 28.33], [0.03, 2.64, 28.34], [0.05, 0.02, 28.51], [-1.31, 0.34, 46.92], [-0.86, 3.72, 47.13], [-5.69, 2.29, 46.61], [-7.52, 3.86, 46.47], [-8.17, 0.38, 46.57], [-5.49, 5.13, 46.36], [-4.71, 0.95, 46.07], [-2.99, 1.93, 46.24], [-2.89, 4.94, 45.57], [-1.77, 3.39, 45.51], [-0.74, 1.66, 45.07], [-0.37, 4.66, 44.77], [-8.16, 0.76, 44.72], [-7.32, 2.38, 44.55], [-4.71, 1.17, 44.24], [-4.95, 3.68, 44.3], [-6.99, 5.2, 44.05], [-2.3, 3.15, 43.58], [-2.39, 0.68, 43.47], [-8.72, 3.56, 42.83], [-8.72, 0.98, 42.77], [-4.03, 4.84, 42.42], [-6.03, 0.68, 42.16], [-6.34, 3.15, 42.09], [-3.82, 1.92, 41.8], [-2.89, 3.55, 41.62], [-1.51, 5.21, 41.59], [-1.31, 2.27, 41.05], [-0.14, 0.66, 40.95], [-8.07, 4.86, 40.86], [-7.89, 1.92, 40.32], [-6.5, 3.57, 40.28], [-5.57, 5.2, 40.11], [-3.05, 3.97, 39.82], [-3.36, 0.63, 39.75], [-5.37, 2.3, 39.48], [-0.58, 0.29, 39.09], [-0.7, 3.59, 39.05], [-7.06, 0.63, 38.39], [-7.18, 3.93, 38.36], [-2.38, 1.92, 37.97], [-4.4, 3.58, 37.7], [-4.7, 0.25, 37.63], [-2.19, 4.82, 37.34], [-1.25, 0.64, 37.17], [0.13, 2.3, 37.13], [-8.8, 5.17, 36.59], [-7.62, 3.56, 36.5], [-6.44, 1.96, 36.41], [-6.25, 4.82, 35.86], [-4.86, 0.67, 35.82], [-3.93, 2.3, 35.65], [-1.43, 1.05, 35.37], [-1.69, 3.46, 35.29], [-3.72, 5.18, 35.01], [-8.21, 3.23, 34.72], [-8.2, 0.67, 34.64], [-5.3, 3.54, 33.96], [-5.46, 1.09, 33.85], [-0.79, 4.8, 33.44], [-2.84, 0.44, 33.11], [-3.01, 2.92, 33.04], [-0.5, 1.83, 32.9], [-8.75, 3.42, 32.76], [-7.46, 5.57, 32.57], [-6.96, 2.7, 32.5], [-6.07, 0.88, 31.98], [-4.98, 5.21, 31.83], [-4.72, 2.31, 31.1], [-2.97, 3.13, 31.18], [-2.39, 4.81, 31.07], [-8.74, 3.82, 30.98], [-0.21, 0.29, 30.98], [-1.9, 1.86, 30.39], [-7.16, 1.17, 30.3], [-6.47, 3.78, 30.44]], "largest_force_eV_per_A": 0.071}, "run_times": ["structure search with the learned potential PET-MAD and D3 (196 atoms): 688 s on 16 vCPUs (AMD EPYC).", "r²SCAN+rVV10 potentials and edges of a bulk crystal in our DFT code, 2 runs (10 to 19 atoms): 6 to 8 s each on 16 vCPUs (AMD EPYC).", "HSE06 band edges of a bulk crystal in our DFT code (10 atoms): 10 s on 16 vCPUs (AMD EPYC).", "HSE06 band edges of a bulk crystal in our DFT code (19 atoms): 15 s on 60 vCPUs (AMD EPYC).", "r²SCAN+rVV10 relaxation of a slab in our DFT code, 3 runs (76 to 196 atoms): 55 to 1,523 s each on 16 vCPUs (AMD EPYC).", "r²SCAN+rVV10 single point of a slab in our DFT code, 3 runs (76 to 196 atoms): 56 to 159 s each on 16 vCPUs (AMD EPYC, Intel Xeon)."]}